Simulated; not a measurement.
{"formula": "CuNiSe4", "space_group": "P2_1/c", "property": "orbital make-up of the electronic states", "method": {"name": "r²SCAN, with Löwdin's projections of the states", "program": "our DFT code", "known_error": "In our tests on 61 crystals, our DFT code and VASP agreed within 0.05 eV on a centre and 1 point on a share nine times in ten, but another choice of orbitals often changes a share by 10 to 60% of itself, and typically moves a centre by 0.1 eV, or by 0.3 for an early metal's d and 0.7 for a metal's p."}, "notes": ["Our DFT code projects the states on free atoms' orbitals, made orthogonal by Löwdin's method, and our own script averages over energy, so counts and shares are approximate.", "A shell's centre is the mean energy of the middle 80% of its filled states, over all its element's atoms, and its marks are the means around their 10% and 90% points. Its count includes its share of the bonds, so a formally empty shell has one too.", "Energies are from the Fermi level, and states are counted down to −12 eV, or −17 for Se 4p. A shell may have gaps between its marks, so its centre is a mean and needn't be a level. Weight in a distant band can pull a mark far out, and the centre too.", "Densities of states are of both spins, and are converged to about 5%, except beside narrow peaks and in dips. Those at the Fermi level are averaged over about 0.1 eV, so beside a steep edge they take in its tail.", "The rest of the states lies in shells that aren't named, such as most elements' outer s, or in no orbital, as between the atoms. Most metals' empty p shells aren't projected on, so their neighbours' counts and shares take in part of that weight.", "These states are calculated without spin–orbit coupling, which would split Se 4p.", "The remaining notes are on the crystal's structure and ground state.", "Without a U, r²SCAN can turn an insulating sulfide or selenide with moments into a metal, as r²SCAN did GaV₄S₈ in our tests, though most such metals had no gap in HSE06 either.", "r²SCAN can give a metal moments that are too large, or that the real one lacks, and can choose the wrong order."], "values": {"filled_shells": {"Cu 3d": {"electrons_per_atom": 9.6, "centre_eV": -2.61, "lower_mark_eV": -3.9, "upper_mark_eV": -1.2}, "Ni 3d": {"electrons_per_atom": 8.6, "centre_eV": -2.72, "lower_mark_eV": -4.5, "upper_mark_eV": -1.5}, "Se 4p": {"electrons_per_atom": 4.4, "centre_eV": -4.01, "lower_mark_eV": -6.9, "upper_mark_eV": -1.1}}, "states_at_the_fermi_level_per_eV_per_atom": 0.34, "mean_states_per_eV_per_atom_in_ranges_from_the_fermi_level": {"−1.5 to 0 eV": 0.53, "−0.3 to 0 eV": 0.45, "0 to 0.3 eV": 0.29, "0 to 1.5 eV": 0.33}, "shares_at_the_fermi_level_percent": {"Se 4p": 64, "Cu 3d": 20, "Ni 3d": 11, "the rest": 5}, "states_at_the_fermi_level_per_eV_per_atom_of_its_element": {"Cu 3d": 0.42, "Ni 3d": 0.23, "Se 4p": 0.33}}, "structure": {"cell": {"a": 6.077, "b": 6.068, "c": 6.059, "beta": 90.49}, "sites": [["Cu", "2a", 0, 0, 0], ["Ni", "2d", 0.5, 0, 0.5], ["Se", "4e", 0.1163, 0.1088, 0.3901], ["Se", "4e", 0.3927, 0.6163, 0.384]], "relaxed_in": "r²SCAN", "starting_structure": "a guess, made by putting other elements into another crystal's structure, and relaxing or resizing it with learned potentials"}, "ground_state": {"method": "r²SCAN", "program": "our DFT code", "energy_above_hull_meV_per_atom": 0, "magnetic_order": "antiferromagnetic"}, "notes_on_the_results": {"notes": ["Within 1.5 eV of the Fermi level the density of states, per eV and atom and averaged over about 0.1 eV, is highest (0.70) at −0.95 eV. It stays above half of that from −1.48 to −0.03 eV. Within 1.5 eV of the Fermi level it is lowest (0.14) at the upper end of that range."]}, "run_times": {"this_property": ["Our DFT code, r²SCAN single point with density of states (12 atoms, 6×6×6 k-mesh, 11×11×11 k-mesh for the density of states, spin-polarised): 3.6 min on 16 vCPUs (AMD EPYC)."]}}